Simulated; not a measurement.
{"title": "Native point defects in PtSi", "crystal": {"formula": "PtSi", "structure": "MnP type", "space group": "Pnma (62)"}, "method": "Plane-wave PAW DFT, in a periodic supercell at 0 K, from structures that a learned potential proposed.", "no_result": "The perfect crystal's cell of 96 atoms has an unstable vibration in r²SCAN, of 0.8i THz, so at 0 K it would distort, and its defects' energies aren't given. That is with 0.25 eV of smearing and k-points up to 0.26 Å⁻¹ apart. A slight instability can be an error of those or of the functional, and warmth can steady a real one.", "run_times": ["r²SCAN relaxation of the crystal, and its stresses in each functional, in the DFT code (8 atoms): 182 s on 16 vCPUs (AMD EPYC).", "r²SCAN relaxation (96 atoms): 18 s on 16 vCPUs (AMD EPYC).", "r²SCAN single point, with a search for lower electronic states, in the DFT code (96 atoms): 18 s on one H200.", "PBEsol single point, with a search for lower electronic states, in the DFT code (96 atoms): 15 s on one H200.", "RPBE single point, with a search for lower electronic states, in the DFT code (96 atoms): 16 s on one H200.", "r²SCAN vibrations in the DFT code, 2 runs (96 atoms): 25 to 30 s each on one H200.", "search for forms on a learned potential, 6 runs (95 to 97 atoms): 40 to 230 s each on 16 vCPUs (AMD EPYC, Intel Xeon).", "r²SCAN single points on proposed structures in the DFT code, 7 runs (95 to 97 atoms): 8 to 19 s each on one H200.", "r²SCAN relaxation, 2 runs (95 to 96 atoms): 13 to 14 s each on one H200."]}